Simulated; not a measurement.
{"formula": "Ta4NiAs", "space_group": "I422", "property": "orbital make-up of the electronic states", "method": {"name": "r²SCAN, with Löwdin's projections of the states", "program": "our DFT code", "known_error": "In our tests on 61 crystals, our DFT code and VASP agreed within 0.05 eV on a centre and 1 point on a share nine times in ten, but another choice of orbitals often changes a share by 10 to 60% of itself, and typically moves a centre by 0.1 eV, or by 0.3 for an early metal's d and 0.7 for a metal's p."}, "notes": ["Our DFT code projects the states on free atoms' orbitals, made orthogonal by Löwdin's method, and our own script averages over energy, so counts and shares are approximate.", "A shell's centre is the mean energy of the middle 80% of its filled states, over all its element's atoms, and its marks are the means around their 10% and 90% points. Its count includes its share of the bonds, so a formally empty shell has one too.", "Energies are from the Fermi level, and states are counted down to −12 eV, or −17 for Ta 5d, As 4s and As 4p. A shell may have gaps between its marks, so its centre is a mean and needn't be a level. Weight in a distant band can pull a mark far out, and the centre too.", "Densities of states are of both spins, and are converged to about 5%, except beside narrow peaks and in dips. Those at the Fermi level are averaged over about 0.1 eV, so beside a steep edge they take in its tail.", "The rest of the states lies in shells that aren't named, such as most elements' outer s, or in no orbital, as between the atoms. Most metals' empty p shells aren't projected on, so their neighbours' counts and shares take in part of that weight.", "These states are calculated without spin–orbit coupling, which would split Ta 5d."], "values": {"filled_shells": {"Ta 5d": {"electrons_per_atom": 4.1, "centre_eV": -2.48, "lower_mark_eV": -5.5, "upper_mark_eV": -0.7}, "Ni 3d": {"electrons_per_atom": 8.7, "centre_eV": -2.7, "lower_mark_eV": -4.0, "upper_mark_eV": -1.2}, "As 4s": {"electrons_per_atom": 1.4, "centre_eV": -13.34, "lower_mark_eV": -13.8, "upper_mark_eV": -9.0}, "As 4p": {"electrons_per_atom": 3.6, "centre_eV": -5.69, "lower_mark_eV": -7.4, "upper_mark_eV": -2.7}}, "states_at_the_fermi_level_per_eV_per_atom": 0.51, "mean_states_per_eV_per_atom_in_ranges_from_the_fermi_level": {"−1.5 to 0 eV": 0.77, "−0.3 to 0 eV": 0.45, "0 to 0.3 eV": 0.69, "0 to 1.5 eV": 0.65}, "shares_at_the_fermi_level_percent": {"Ta 5d": 74, "Ni 3d": 15, "As 4p": 2, "the rest": 9}, "states_at_the_fermi_level_per_eV_per_atom_of_its_element": {"Ta 5d": 0.57, "Ni 3d": 0.47, "As 4s": 0.008, "As 4p": 0.049}}, "structure": {"cell": {"a": 6.203, "c": 4.989}, "sites": [["Ta", "8j", 0.1586, 0.6586, 0.25], ["Ni", "2a", 0, 0, 0], ["As", "2b", 0, 0, 0.5]], "relaxed_in": "r²SCAN", "starting_structure": "a guess, made by putting other elements into another crystal's structure, and relaxing or resizing it with learned potentials"}, "ground_state": {"method": "r²SCAN", "program": "our DFT code", "energy_above_hull_meV_per_atom": 0, "magnetic_order": "none"}, "notes_on_the_results": {"notes": ["Within 1.5 eV of the Fermi level the density of states, per eV and atom and averaged over about 0.1 eV, is highest (1.27) at −1.15 eV. It stays above half of that from −2.63 to −0.53 eV, which reaches beyond those 1.5 eV. Within 1.5 eV of the Fermi level it is lowest (0.43) at −0.20 eV."]}, "run_times": {"this_property": ["Our DFT code, r²SCAN single point with density of states (6 atoms, 9×9×9 k-mesh, 17×17×17 k-mesh for the density of states): 21 s on 16 vCPUs (AMD EPYC)."]}}